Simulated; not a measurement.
{"material": "F-43m CdTe(110) on I-42m Cu₂HgGeS₄(110)", "family": "junctions of semiconductors and insulators", "design": {"substrate": "Cu2HgGeS4", "film": "CdTe", "fit": 1}, "method": "One abrupt interface between two stoichiometric slabs in vacuum, at 0 K, with the film strained to the substrate. Indices are on the axes of each space group's standard setting. Each crystal was relaxed beforehand in r²SCAN+rVV10 in VASP. The learned potential PET-MAD ranked its faces and endings, and with D3 chose the arrangement, and but for magnetic metals and some other magnets set the film's thinning and inner displacements and each slab's far face, which DFT holds as they are. r²SCAN+rVV10 in our DFT code (PAW, 480 eV, dipole correction) relaxed up to 6 Å on each side of the interface, and the same atoms of each slab alone, for up to three pairs of endings. The values are those of the pair with the highest work of separation less the cost of its two cuts, which is the potential's less what the bare slabs gain in DFT. Band edges are those of the unstrained bulk crystals in HSE06, plus any spin–orbit shift from r²SCAN in VASP, lined up by the atoms' potentials in each slab's middle, and followed to the interface along any field there.", "check_against_measurements": {"summary": "The valence offsets were compared with published measurements on 103 pairs, whatever face was measured, and the conduction offsets on 40, many of them derived from measured gaps. They were 0.91 and 0.93 eV off (root mean square). Half of the valence offsets were within 0.38 eV, but 19 missed by over 1 eV, and the worst by 3.9 eV. Sorted afterwards, those with a face that is said to be made neutral by a partly filled plane, or with a warning of a field, did no better than predicting no change, and those with a gap of over 6 eV were about 1.2 eV off. The work and the dipole are unchecked. About a fifth of the library was added after this comparison: most of its magnets, ordered alloys and semimetals, every crystal of over 24 atoms, and those with Pr, Nd or a noble gas.", "properties": {"valence offset": {"bar": "missed, with a mean error in a change of 0.92 eV, against a bar of 0.35 and 1.76 for predicting no change", "least_change_taken_as_resolved": "0.95 eV"}, "conduction offset": {"bar": "missed, with a mean error in a change of 0.70 eV, against a bar of 0.35 and 1.42 for predicting no change", "least_change_taken_as_resolved": "0.95 eV"}}}, "known_limit": "Our DFT code often warns that a k-mesh, which is shifted off Γ, lacks the crystal's symmetry. For 107 bulk crystals with that warning, the HSE06 gaps were within 0.1 eV of VASP's. Its effect on the slabs is untested.", "warnings": ["Spin–orbit coupling may close or invert Cu₂HgGeS₄'s gap, which these edges don't allow for, so they may be out by a few tenths of an eV.", "Nothing tests how far the two crystals would react in time, or whether this interface could be grown. Other faces, endings or oxygen contents can give very different values."], "caution": "Some of these results are doubtful; see the notes after them.", "substrate": {"formula": "Cu2HgGeS4", "space_group": "I-42m", "lattice_lengths_A": [5.491, 5.491, 10.44], "face": "(110)", "cells_in_the_ending": 1, "outer_planes_before_relaxing": "CuS, HgGeS₂ at 1.9 Å (the cut goes through a plane of Cu₂S₂, and leaves it partly filled, with CuS)", "on_the_relaxed_bare_face": "each element's outermost atom lies at a depth of 0.0 Å for S, 0.8 Å for Cu, 1.9 Å for Ge and 2.4 Å for Hg", "hse06_gap_eV": 1.08, "r2scan_rvv10_gap_without_spin_orbit_coupling_eV": 0.31, "spin_orbit_coupling_included": true, "bare_ionisation_energy_eV": 6.1, "bare_electron_affinity_eV": 5.01}, "film": {"formula": "CdTe", "space_group": "F-43m", "lattice_lengths_A": [6.527, 6.527, 6.527], "face": "(110)", "cells_in_the_ending": 1, "outer_planes_before_relaxing": "CdTe, CdTe at 2.3 Å", "on_the_relaxed_bare_face": "each element's outermost atom lies at a depth of 0.0 Å for Te and 0.8 Å for Cd", "note": "The lattice lengths are the unstrained crystal's, and the bare levels the strained film's.", "hse06_gap_eV": 1.29, "r2scan_rvv10_gap_without_spin_orbit_coupling_eV": 1.17, "spin_orbit_coupling_included": true, "bare_ionisation_energy_eV": 5.44, "bare_electron_affinity_eV": 4.15}, "fit": "4 cells of CdTe(110) on 3 of Cu₂HgGeS₄(110), with [001] along [1-11], in 121.6 Å² and 224 atoms; the film is strained by +3.0% and −2.1% in the plane and −0.1% along its normal", "values": {"valence_offset_eV": 0.14, "conduction_offset_eV": 0.35, "work_of_separation_J_per_m2": 0.39, "shortest_distance_across_A": 2.49, "interface_dipole_eV": -0.51, "alignment": "between types I and II, as the two valence edges are nearly level"}, "standard_errors": {}, "definitions": {"valence_offset_eV": "The film's valence edge less the substrate's.", "conduction_offset_eV": "The film's conduction edge less the substrate's.", "work_of_separation_J_per_m2": "The energy to part the interface into two relaxed slabs, with the film still strained.", "shortest_distance_across_A": "The shortest distance between an atom of the substrate and one of the film.", "interface_dipole_eV": "How far joining raises the film's levels against the substrate's, from where a common vacuum level puts them."}, "search": ["the learned potential PET-MAD, with D3's dispersion, relaxed 32 placings, and has a work of separation of 0.41 J/m² for this one", "Cu₂HgGeS₄ ends, before relaxing and in one cell of its face, in CuS, HgGeS₂ at 1.9 Å (the cut goes through a plane of Cu₂S₂, and leaves it partly filled, with CuS)", "CdTe ends, before relaxing and in one cell of its face, in CdTe, CdTe at 2.3 Å"], "other_endings": [], "bonding": "shortest distance across 2.49 Å (Te–Cu, the film's atom first); contacts within 1.17 times their covalent radii and 0.7 Å of both atoms' shortest: Te–Cu 2.5 per nm² at 2.49–2.53 Å, Cd–S 3.3 per nm² at 2.55–2.74 Å, Cd–Cu 0.8 per nm² at 2.73 Å, Te–Hg 0.8 per nm² at 2.85 Å", "structure": {"cell_A": [[6.506, 0.0, 0.0], [0.893, 18.693, 0.0], [0.0, 0.0, 60.48]], "symbols": "Cu S Hg Ge S S S Cu Cu S Hg Ge S S S Cu Cu S Hg Ge S S S Cu Cu S Hg Ge S S S Cu Cu S Hg Ge S S S Cu Cu S Hg Ge S S S Cu Cu S Hg Ge S S S Cu Cu S Hg Ge S S S Cu Cu S Hg Ge S S S Cu Cu S Hg Ge S S S Cu Cu S Hg Ge S S S Cu Cu S Hg Ge S S S Cu Cu S Hg Ge S S S Cu Cu S Hg Ge S S S Cu Cu S Hg Ge S S S Cu Cu S Hg Ge S S S Cu Cu S Hg Ge S S S Cu Cu S Hg Ge S S S Cu Cd Te Cd Te Cd Te Cd Te Cd Te Cd Te Cd Te Cd Te Cd Te Cd Te Cd Te Cd Te Cd Te Cd Te Cd Te Cd Te Cd Te Cd Te Cd Te Cd Te Cd Te Cd Te Cd Te Cd Te Cd Te Cd Te Cd Te Cd Te Cd Te Cd Te Cd Te Cd Te Cd Te Cd Te Cd Te Cd Te Cd Te Cd Te Cd Te Cd Te", "substrate_atoms": 144, "positions_from_the_learned_potential_A": [[3.71, 0.48, 8.16], [5.65, 0.71, 7.38], [2.74, 3.1, 9.78], [6.45, 0.01, 9.26], [2.13, 0.64, 9.55], [4.92, 4.01, 9.26], [5.41, 0.83, 11.12], [5.5, 3.14, 11.29], [1.45, 6.19, 11.41], [1.16, 3.95, 11.55], [0.0, 0.0, 13.29], [2.32, 3.12, 13.29], [4.5, 3.67, 13.29], [2.41, 0.87, 13.29], [1.18, 3.96, 15.04], [3.25, 0.0, 15.23], [5.57, 3.12, 15.23], [5.37, 0.84, 15.43], [2.32, 3.12, 17.17], [0.0, 0.0, 17.17], [2.18, 0.56, 17.17], [4.73, 3.98, 17.17], [5.37, 0.84, 18.92], [5.57, 3.12, 19.11], [3.25, 0.0, 19.11], [1.18, 3.96, 19.31], [0.0, 0.0, 21.06], [2.32, 3.12, 21.06], [4.5, 3.67, 21.06], [2.41, 0.87, 21.06], [1.18, 3.96, 22.8], [3.25, 0.0, 23.0], [5.57, 3.12, 23.0], [5.37, 0.84, 23.19], [2.32, 3.12, 24.94], [0.0, 0.0, 24.94], [2.18, 0.56, 24.94], [4.73, 3.98, 24.94], [5.35, 0.84, 26.73], [5.28, 3.12, 26.98], [1.3, 6.25, 26.94], [0.89, 3.96, 26.96], [1.28, 18.47, 28.39], [1.9, 3.17, 28.76], [3.94, 4.09, 28.54], [2.45, 1.0, 28.96], [0.49, 3.57, 30.54], [4.82, 3.61, 30.47], [1.84, 6.71, 8.16], [3.78, 6.94, 7.38], [0.87, 9.33, 9.78], [4.58, 6.24, 9.26], [6.76, 6.87, 9.55], [3.04, 10.24, 9.26], [3.54, 7.06, 11.12], [3.63, 9.37, 11.29], [6.09, 12.43, 11.41], [5.79, 10.18, 11.55], [4.63, 6.23, 13.29], [6.95, 9.35, 13.29], [2.62, 9.9, 13.29], [0.54, 7.1, 13.29], [5.82, 10.19, 15.04], [1.38, 6.23, 15.23], [3.7, 9.35, 15.23], [3.5, 7.08, 15.43], [0.45, 9.35, 17.17], [4.63, 6.23, 17.17], [6.81, 6.79, 17.17], [2.86, 10.22, 17.17], [3.5, 7.08, 18.92], [3.7, 9.35, 19.11], [1.38, 6.23, 19.11], [5.82, 10.19, 19.31], [4.63, 6.23, 21.06], [0.45, 9.35, 21.06], [2.62, 9.9, 21.06], [0.54, 7.1, 21.06], [5.82, 10.19, 22.8], [1.38, 6.23, 23.0], [3.7, 9.35, 23.0], [3.5, 7.08, 23.19], [6.95, 9.35, 24.94], [4.63, 6.23, 24.94], [6.81, 6.79, 24.94], [2.86, 10.22, 24.94], [3.44, 7.06, 26.66], [3.73, 9.29, 26.84], [6.12, 12.44, 26.84], [5.82, 10.17, 27.01], [4.43, 6.72, 29.22], [0.47, 9.31, 28.76], [2.6, 10.03, 28.68], [0.54, 7.08, 28.9], [5.81, 10.2, 30.41], [3.88, 9.07, 30.28], [6.48, 12.94, 8.16], [1.91, 13.17, 7.38], [5.5, 15.56, 9.78], [2.71, 12.47, 9.26], [4.89, 13.1, 9.55], [1.17, 16.47, 9.26], [1.67, 13.29, 11.12], [1.76, 15.6, 11.29], [4.22, 18.66, 11.41], [3.92, 16.41, 11.55], [2.76, 12.46, 13.29], [5.08, 15.58, 13.29], [7.26, 16.13, 13.29], [5.17, 13.33, 13.29], [3.95, 16.42, 15.04], [6.02, 12.46, 15.23], [1.83, 15.58, 15.23], [1.63, 13.31, 15.43], [5.08, 15.58, 17.17], [2.76, 12.46, 17.17], [4.94, 13.02, 17.17], [0.99, 16.45, 17.17], [1.63, 13.31, 18.92], [1.83, 15.58, 19.11], [6.02, 12.46, 19.11], [3.95, 16.42, 19.31], [2.76, 12.46, 21.06], [5.08, 15.58, 21.06], [7.26, 16.13, 21.06], [5.17, 13.33, 21.06], [3.95, 16.42, 22.8], [6.02, 12.46, 23.0], [1.83, 15.58, 23.0], [1.63, 13.31, 23.19], [5.08, 15.58, 24.94], [2.76, 12.46, 24.94], [4.94, 13.02, 24.94], [0.99, 16.45, 24.94], [1.77, 13.27, 26.76], [2.14, 15.52, 26.7], [3.18, 0.07, 26.98], [4.23, 16.46, 27.15], [2.99, 12.62, 29.16], [5.49, 15.48, 28.79], [1.26, 16.02, 28.78], [5.45, 13.28, 28.82], [4.86, 16.33, 30.69], [2.6, 16.2, 30.61], [4.48, 3.68, 52.31], [5.65, 1.27, 53.1], [0.58, 1.3, 50.69], [2.31, 3.58, 50.57], [4.01, 3.63, 48.31], [5.51, 1.24, 48.31], [0.65, 1.3, 46.01], [2.37, 3.57, 46.01], [4.01, 3.63, 43.7], [5.51, 1.24, 43.7], [0.65, 1.3, 41.4], [2.37, 3.57, 41.39], [4.01, 3.63, 39.09], [5.51, 1.24, 39.09], [0.65, 1.3, 36.78], [2.37, 3.57, 36.78], [4.47, 3.69, 34.98], [5.65, 1.23, 34.43], [1.22, 1.64, 32.23], [3.32, 3.52, 32.46], [4.7, 8.35, 52.31], [5.87, 5.95, 53.1], [0.81, 5.97, 50.69], [2.54, 8.25, 50.57], [4.23, 8.31, 48.31], [5.73, 5.91, 48.31], [0.87, 5.97, 46.01], [2.59, 8.25, 46.01], [4.23, 8.31, 43.7], [5.73, 5.91, 43.7], [0.87, 5.97, 41.4], [2.59, 8.25, 41.39], [4.23, 8.31, 39.09], [5.73, 5.91, 39.09], [0.87, 5.97, 36.78], [2.59, 8.25, 36.78], [4.3, 8.25, 34.5], [6.01, 5.97, 34.35], [1.42, 5.56, 32.19], [2.66, 8.11, 32.22], [4.93, 13.02, 52.31], [6.09, 10.62, 53.1], [1.03, 10.64, 50.69], [2.76, 12.92, 50.57], [4.46, 12.98, 48.31], [5.95, 10.58, 48.31], [1.09, 10.64, 46.01], [2.81, 12.92, 46.01], [4.46, 12.98, 43.7], [5.95, 10.58, 43.7], [1.09, 10.64, 41.4], [2.81, 12.92, 41.39], [4.46, 12.98, 39.09], [5.95, 10.58, 39.09], [1.09, 10.64, 36.78], [2.81, 12.92, 36.78], [4.12, 12.98, 34.23], [5.81, 10.66, 34.54], [0.98, 10.42, 32.31], [2.27, 13.0, 31.89], [5.15, 17.7, 52.31], [6.32, 15.29, 53.1], [1.25, 15.32, 50.69], [2.98, 17.6, 50.57], [4.68, 17.65, 48.31], [6.18, 15.26, 48.31], [1.32, 15.32, 46.01], [3.04, 17.59, 46.01], [4.68, 17.65, 43.7], [6.18, 15.26, 43.7], [1.32, 15.32, 41.4], [3.04, 17.59, 41.39], [4.68, 17.65, 39.09], [6.18, 15.26, 39.09], [1.32, 15.32, 36.78], [3.04, 17.59, 36.78], [4.6, 17.73, 34.38], [5.88, 15.2, 34.62], [6.92, 15.3, 32.05], [2.28, 17.6, 32.69]], "relaxed_positions_A": [[3.71, 0.48, 8.16], [5.65, 0.71, 7.38], [2.74, 3.1, 9.78], [6.45, 0.01, 9.26], [2.13, 0.64, 9.55], [4.92, 4.01, 9.26], [5.41, 0.83, 11.12], [5.5, 3.14, 11.29], [1.45, 6.19, 11.41], [1.16, 3.95, 11.55], [0.0, 0.0, 13.29], [2.32, 3.12, 13.29], [4.5, 3.67, 13.29], [2.41, 0.87, 13.29], [1.18, 3.96, 15.04], [3.25, 0.0, 15.23], [5.57, 3.12, 15.23], [5.37, 0.84, 15.43], [2.32, 3.12, 17.17], [0.0, 0.0, 17.17], [2.18, 0.56, 17.17], [4.73, 3.98, 17.17], [5.37, 0.84, 18.92], [5.57, 3.12, 19.11], [3.25, 0.0, 19.11], [1.18, 3.96, 19.31], [0.0, 0.0, 21.06], [2.32, 3.12, 21.06], [4.5, 3.67, 21.06], [2.41, 0.87, 21.06], [1.18, 3.96, 22.8], [3.25, 0.0, 23.0], [5.57, 3.12, 23.0], [5.37, 0.84, 23.19], [2.32, 3.12, 24.94], [0.0, 0.0, 24.94], [2.18, 0.56, 24.94], [4.73, 3.98, 24.94], [5.36, 0.84, 26.75], [5.29, 3.12, 26.98], [1.27, 6.27, 26.95], [0.91, 3.96, 26.97], [1.29, 18.44, 28.4], [1.9, 3.16, 28.77], [3.94, 4.08, 28.56], [2.46, 0.99, 28.96], [0.49, 3.55, 30.54], [4.82, 3.62, 30.49], [1.84, 6.71, 8.16], [3.78, 6.94, 7.38], [0.87, 9.33, 9.78], [4.58, 6.24, 9.26], [6.76, 6.87, 9.55], [3.04, 10.24, 9.26], [3.54, 7.06, 11.12], [3.63, 9.37, 11.29], [6.09, 12.43, 11.41], [5.79, 10.18, 11.55], [4.63, 6.23, 13.29], [6.95, 9.35, 13.29], [2.62, 9.9, 13.29], [0.54, 7.1, 13.29], [5.82, 10.19, 15.04], [1.38, 6.23, 15.23], [3.7, 9.35, 15.23], [3.5, 7.08, 15.43], [0.45, 9.35, 17.17], [4.63, 6.23, 17.17], [6.81, 6.79, 17.17], [2.86, 10.22, 17.17], [3.5, 7.08, 18.92], [3.7, 9.35, 19.11], [1.38, 6.23, 19.11], [5.82, 10.19, 19.31], [4.63, 6.23, 21.06], [0.45, 9.35, 21.06], [2.62, 9.9, 21.06], [0.54, 7.1, 21.06], [5.82, 10.19, 22.8], [1.38, 6.23, 23.0], [3.7, 9.35, 23.0], [3.5, 7.08, 23.19], [6.95, 9.35, 24.94], [4.63, 6.23, 24.94], [6.81, 6.79, 24.94], [2.86, 10.22, 24.94], [3.43, 7.06, 26.68], [3.73, 9.31, 26.84], [6.1, 12.47, 26.84], [5.83, 10.18, 27.01], [4.49, 6.7, 29.12], [0.46, 9.35, 28.76], [2.6, 10.03, 28.68], [0.54, 7.1, 28.91], [5.82, 10.21, 30.42], [3.87, 9.08, 30.26], [6.48, 12.94, 8.16], [1.91, 13.17, 7.38], [5.5, 15.56, 9.78], [2.71, 12.47, 9.26], [4.89, 13.1, 9.55], [1.17, 16.47, 9.26], [1.67, 13.29, 11.12], [1.76, 15.6, 11.29], [4.22, 18.66, 11.41], [3.92, 16.41, 11.55], [2.76, 12.46, 13.29], [5.08, 15.58, 13.29], [7.26, 16.13, 13.29], [5.17, 13.33, 13.29], [3.95, 16.42, 15.04], [6.02, 12.46, 15.23], [1.83, 15.58, 15.23], [1.63, 13.31, 15.43], [5.08, 15.58, 17.17], [2.76, 12.46, 17.17], [4.94, 13.02, 17.17], [0.99, 16.45, 17.17], [1.63, 13.31, 18.92], [1.83, 15.58, 19.11], [6.02, 12.46, 19.11], [3.95, 16.42, 19.31], [2.76, 12.46, 21.06], [5.08, 15.58, 21.06], [7.26, 16.13, 21.06], [5.17, 13.33, 21.06], [3.95, 16.42, 22.8], [6.02, 12.46, 23.0], [1.83, 15.58, 23.0], [1.63, 13.31, 23.19], [5.08, 15.58, 24.94], [2.76, 12.46, 24.94], [4.94, 13.02, 24.94], [0.99, 16.45, 24.94], [1.77, 13.25, 26.78], [2.12, 15.5, 26.7], [3.19, 0.08, 26.97], [4.22, 16.46, 27.15], [2.99, 12.66, 29.17], [5.48, 15.49, 28.78], [1.26, 16.0, 28.79], [5.45, 13.29, 28.83], [4.84, 16.35, 30.67], [2.57, 16.21, 30.63], [4.51, 3.67, 52.31], [5.67, 1.26, 53.1], [0.61, 1.29, 50.7], [2.34, 3.57, 50.57], [4.03, 3.63, 48.31], [5.53, 1.23, 48.31], [0.67, 1.29, 46.01], [2.39, 3.57, 46.01], [4.03, 3.63, 43.7], [5.53, 1.23, 43.7], [0.67, 1.29, 41.4], [2.39, 3.57, 41.4], [4.03, 3.63, 39.09], [5.53, 1.23, 39.09], [0.67, 1.29, 36.79], [2.39, 3.57, 36.78], [4.51, 3.69, 35.0], [5.67, 1.23, 34.44], [1.22, 1.62, 32.25], [3.33, 3.5, 32.49], [4.73, 8.34, 52.31], [5.89, 5.94, 53.1], [0.83, 5.96, 50.7], [2.56, 8.24, 50.57], [4.26, 8.3, 48.31], [5.75, 5.9, 48.31], [0.89, 5.96, 46.01], [2.61, 8.24, 46.01], [4.26, 8.3, 43.7], [5.75, 5.9, 43.7], [0.89, 5.96, 41.4], [2.61, 8.24, 41.4], [4.26, 8.3, 39.09], [5.75, 5.9, 39.09], [0.89, 5.96, 36.79], [2.61, 8.24, 36.78], [4.31, 8.25, 34.5], [6.03, 5.97, 34.36], [1.41, 5.52, 32.22], [2.69, 8.05, 32.19], [4.95, 13.02, 52.31], [6.12, 10.61, 53.1], [1.05, 10.64, 50.7], [2.78, 12.92, 50.57], [4.48, 12.97, 48.31], [5.98, 10.58, 48.31], [1.12, 10.64, 46.01], [2.84, 12.91, 46.01], [4.48, 12.97, 43.7], [5.98, 10.58, 43.7], [1.12, 10.64, 41.4], [2.84, 12.91, 41.4], [4.48, 12.97, 39.09], [5.98, 10.58, 39.09], [1.12, 10.64, 36.79], [2.84, 12.91, 36.78], [4.13, 12.97, 34.22], [5.83, 10.65, 34.53], [1.02, 10.39, 32.3], [2.27, 12.98, 31.91], [5.17, 17.69, 52.31], [6.34, 15.28, 53.1], [1.28, 15.31, 50.7], [3.01, 17.59, 50.57], [4.7, 17.64, 48.31], [6.2, 15.25, 48.31], [1.34, 15.31, 46.01], [3.06, 17.59, 46.01], [4.7, 17.64, 43.7], [6.2, 15.25, 43.7], [1.34, 15.31, 41.4], [3.06, 17.59, 41.4], [4.7, 17.64, 39.09], [6.2, 15.25, 39.09], [1.34, 15.31, 36.79], [3.06, 17.59, 36.78], [4.64, 17.72, 34.39], [5.9, 15.18, 34.61], [6.9, 15.3, 32.02], [2.28, 17.57, 32.74]], "largest_force_eV_per_A": 0.044}, "notes_on_the_results": {"warnings": ["Cu₂HgGeS₄'s bare levels, and so the dipole, are those of its partly filled plane, and may be far from a real surface's. So may the line-up, where the crystals hardly bond."]}, "run_times": ["structure search with the learned potential PET-MAD and D3 (224 atoms): 398 s on 16 vCPUs (AMD EPYC).", "r²SCAN+rVV10 potentials and edges of a bulk crystal in our DFT code, 2 runs (2 to 8 atoms): 4 to 6 s each on 16 vCPUs (AMD EPYC).", "HSE06 band edges of a bulk crystal in our DFT code, 2 runs (2 to 8 atoms): 9 to 14 s each on 16 vCPUs (AMD EPYC).", "r²SCAN+rVV10 relaxation of a slab in our DFT code (224 atoms): 863 s on 60 vCPUs (Intel Xeon).", "r²SCAN+rVV10 single point of a slab in our DFT code (224 atoms): 493 s on 60 vCPUs (Intel Xeon).", "r²SCAN+rVV10 relaxation of a slab in our DFT code, 2 runs (80 to 144 atoms): 152 to 452 s each on 16 vCPUs (AMD EPYC, Intel Xeon).", "r²SCAN+rVV10 single point of a slab in our DFT code, 2 runs (80 to 144 atoms): 181 to 268 s each on 16 vCPUs (Intel Xeon)."]}